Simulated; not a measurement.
{"material": "Fm-3m BaO(100) on F-43m CdTe(110)", "family": "junctions of semiconductors and insulators", "design": {"substrate": "CdTe", "film": "BaO", "fit": 1}, "method": "One abrupt interface between two stoichiometric slabs in vacuum, at 0 K, with the film strained to the substrate. Indices are on the axes of each space group's standard setting. Each crystal was relaxed beforehand in r²SCAN+rVV10 in VASP. The learned potential PET-MAD ranked its faces and endings, and with D3 chose the arrangement, and but for magnetic metals and some other magnets set the film's thinning and inner displacements and each slab's far face, which DFT holds as they are. r²SCAN+rVV10 in our DFT code (PAW, 480 eV, dipole correction) relaxed up to 6 Å on each side of the interface, and the same atoms of each slab alone, for up to three pairs of endings. The values are those of the pair with the highest work of separation less the cost of its two cuts, which is the potential's less what the bare slabs gain in DFT. Band edges are those of the unstrained bulk crystals in HSE06, plus any spin–orbit shift from r²SCAN in VASP, lined up by the atoms' potentials in each slab's middle, and followed to the interface along any field there.", "check_against_measurements": {"summary": "The valence offsets were compared with published measurements on 103 pairs, whatever face was measured, and the conduction offsets on 40, many of them derived from measured gaps. They were 0.91 and 0.93 eV off (root mean square). Half of the valence offsets were within 0.38 eV, but 19 missed by over 1 eV, and the worst by 3.9 eV. Sorted afterwards, those with a face that is said to be made neutral by a partly filled plane, or with a warning of a field, did no better than predicting no change, and those with a gap of over 6 eV were about 1.2 eV off. The work and the dipole are unchecked. About a fifth of the library was added after this comparison: most of its magnets, ordered alloys and semimetals, every crystal of over 24 atoms, and those with Pr, Nd or a noble gas.", "properties": {"valence offset": {"bar": "missed, with a mean error in a change of 0.92 eV, against a bar of 0.35 and 1.76 for predicting no change", "least_change_taken_as_resolved": "0.95 eV"}, "conduction offset": {"bar": "missed, with a mean error in a change of 0.70 eV, against a bar of 0.35 and 1.42 for predicting no change", "least_change_taken_as_resolved": "0.95 eV"}}}, "known_limit": "Our DFT code often warns that a k-mesh, which is shifted off Γ, lacks the crystal's symmetry. For 107 bulk crystals with that warning, the HSE06 gaps were within 0.1 eV of VASP's. Its effect on the slabs is untested.", "warnings": ["Nothing tests how far the two crystals would react in time, or whether this interface could be grown. Other faces, endings or oxygen contents can give very different values."], "substrate": {"formula": "CdTe", "space_group": "F-43m", "lattice_lengths_A": [6.527, 6.527, 6.527], "face": "(110)", "cells_in_the_ending": 1, "outer_planes_before_relaxing": "CdTe, CdTe at 2.3 Å", "on_the_relaxed_bare_face": "each element's outermost atom lies at a depth of 0.0 Å for Te and 0.8 Å for Cd", "hse06_gap_eV": 1.29, "r2scan_rvv10_gap_without_spin_orbit_coupling_eV": 1.17, "spin_orbit_coupling_included": true, "bare_ionisation_energy_eV": 5.45, "bare_electron_affinity_eV": 4.16}, "film": {"formula": "BaO", "space_group": "Fm-3m", "lattice_lengths_A": [5.516, 5.516, 5.516], "face": "(100)", "cells_in_the_ending": 1, "outer_planes_before_relaxing": "BaO, BaO at 2.8 Å", "on_the_relaxed_bare_face": "each element's outermost atom lies at a depth of 0.0 Å for Ba and 0.1 Å for O", "note": "The lattice lengths are the unstrained crystal's, and the bare levels the strained film's.", "hse06_gap_eV": 3.23, "r2scan_rvv10_gap_without_spin_orbit_coupling_eV": 2.27, "spin_orbit_coupling_included": true, "bare_ionisation_energy_eV": 4.04, "bare_electron_affinity_eV": 0.81}, "fit": "6 cells of BaO(100) on 3 of CdTe(110), with [011] along [1-1-2], in 90.4 Å² and 144 atoms; the film is strained by +2.5% and −3.4% in the plane and +0.4% along its normal", "values": {"valence_offset_eV": -0.66, "conduction_offset_eV": 1.28, "work_of_separation_J_per_m2": 0.47, "shortest_distance_across_A": 2.18, "interface_dipole_eV": -2.07, "alignment": "straddling (type I), with the lower conduction edge in CdTe and the higher valence edge in CdTe"}, "standard_errors": {}, "definitions": {"valence_offset_eV": "The film's valence edge less the substrate's.", "conduction_offset_eV": "The film's conduction edge less the substrate's.", "work_of_separation_J_per_m2": "The energy to part the interface into two relaxed slabs, with the film still strained.", "shortest_distance_across_A": "The shortest distance between an atom of the substrate and one of the film.", "interface_dipole_eV": "How far joining raises the film's levels against the substrate's, from where a common vacuum level puts them."}, "search": ["the learned potential PET-MAD, with D3's dispersion, relaxed 32 placings, and has a work of separation of 0.51 J/m² for this one", "CdTe ends, before relaxing and in one cell of its face, in CdTe, CdTe at 2.3 Å", "BaO ends, before relaxing and in one cell of its face, in BaO, BaO at 2.8 Å"], "other_endings": [], "bonding": "shortest distance across 2.18 Å (O–Cd, the film's atom first); contacts within 1.17 times their covalent radii and 0.7 Å of both atoms' shortest: O–Cd 2.2 per nm² at 2.18–2.21 Å, Ba–Te 8.9 per nm² at 3.47–4.10 Å, Ba–Cd 1.1 per nm² at 4.11 Å", "structure": {"cell_A": [[4.615, 6.527, 0.0], [-9.23, 6.527, 0.0], [0.0, 0.0, 53.76]], "symbols": "Cd Te Cd Te Cd Te Cd Te Cd Te Cd Te Cd Te Cd Te Cd Te Cd Te Cd Te Cd Te Cd Te Cd Te Cd Te Cd Te Cd Te Cd Te Cd Te Cd Te Cd Te Cd Te Cd Te Cd Te Cd Te Cd Te Cd Te Cd Te Cd Te Cd Te Ba O Ba O Ba O Ba O Ba O Ba O Ba O Ba O Ba O Ba O Ba O Ba O Ba O Ba O Ba O Ba O Ba O Ba O Ba O Ba O Ba O Ba O Ba O Ba O Ba O Ba O Ba O Ba O Ba O Ba O Ba O Ba O Ba O Ba O Ba O Ba O Ba O Ba O Ba O Ba O Ba O Ba O", "substrate_atoms": 60, "positions_from_the_learned_potential_A": [[-2.31, 10.26, 7.46], [-4.62, 11.57, 6.65], [-4.62, 6.46, 9.07], [-2.31, 8.11, 9.2], [-2.31, 9.79, 11.46], [-4.62, 11.42, 11.46], [-4.62, 13.05, 13.77], [-2.31, 8.16, 13.77], [-2.31, 9.79, 16.08], [-4.62, 11.42, 16.08], [-4.62, 6.53, 18.38], [-2.31, 8.16, 18.38], [-2.31, 9.79, 20.69], [-4.62, 11.42, 20.69], [-4.62, 6.53, 23.0], [-2.31, 8.16, 23.0], [-2.23, 9.64, 25.35], [-4.57, 11.34, 25.28], [-4.7, 6.24, 27.8], [-2.45, 8.14, 27.66], [2.3, 3.73, 7.46], [-0.0, 5.04, 6.65], [-4.62, 12.99, 9.07], [-6.93, 8.11, 9.2], [2.31, 3.26, 11.46], [0.0, 4.9, 11.46], [0.0, 6.53, 13.77], [-6.92, 8.16, 13.77], [2.31, 3.26, 16.08], [0.0, 4.9, 16.08], [0.0, 0.0, 18.38], [-6.92, 8.16, 18.38], [-6.92, 9.79, 20.69], [0.0, 4.9, 20.69], [0.0, 0.0, 23.0], [-6.92, 8.16, 23.0], [2.27, 3.32, 25.24], [0.06, 5.07, 25.49], [-0.13, 0.57, 26.78], [-6.92, 8.16, 27.51], [-2.31, 3.73, 7.46], [-4.62, 5.04, 6.65], [-0.0, 6.46, 9.07], [2.3, 8.11, 9.2], [-2.31, 3.26, 11.46], [-4.62, 4.9, 11.46], [-4.62, 6.53, 13.77], [2.31, 8.16, 13.77], [-2.31, 3.26, 16.08], [-4.62, 4.9, 16.08], [0.0, 6.53, 18.38], [2.31, 8.16, 18.38], [-2.31, 3.26, 20.69], [-4.62, 4.9, 20.69], [0.0, 6.53, 23.0], [2.31, 8.16, 23.0], [-2.25, 3.49, 25.12], [-4.67, 4.91, 25.34], [0.09, 6.76, 27.85], [-2.32, 2.03, 27.52], [-2.27, 6.16, 47.11], [-2.65, 8.87, 46.97], [-2.65, 8.88, 44.37], [-2.28, 6.16, 44.44], [-2.26, 6.16, 41.59], [-2.65, 8.88, 41.59], [-2.65, 8.88, 38.82], [-2.26, 6.16, 38.82], [-2.26, 6.16, 36.05], [-2.65, 8.88, 36.05], [-2.6, 8.97, 33.31], [-2.3, 6.17, 33.23], [-5.07, 8.62, 30.48], [-2.61, 9.3, 30.86], [0.81, 3.98, 47.11], [0.43, 6.69, 46.97], [0.43, 6.71, 44.37], [0.8, 3.98, 44.44], [0.81, 3.99, 41.59], [0.43, 6.71, 41.59], [0.43, 6.71, 38.82], [0.81, 3.99, 38.82], [0.81, 3.99, 36.05], [0.43, 6.71, 36.05], [0.38, 6.63, 33.29], [0.85, 4.05, 33.29], [-2.28, 6.06, 30.56], [0.26, 6.48, 30.03], [-5.34, 8.34, 47.11], [-5.73, 11.04, 46.97], [-5.72, 11.06, 44.37], [-5.35, 8.34, 44.44], [-5.34, 8.34, 41.59], [-5.73, 11.06, 41.59], [-5.73, 11.06, 38.82], [-5.34, 8.34, 38.82], [-5.34, 8.34, 36.05], [-5.73, 11.06, 36.05], [-5.7, 11.05, 33.26], [-5.32, 8.28, 33.14], [0.66, 3.66, 30.16], [-5.66, 11.09, 30.62], [0.04, 9.42, 47.11], [-4.96, 5.61, 46.97], [-4.95, 5.62, 44.37], [0.03, 9.42, 44.44], [0.04, 9.43, 41.59], [-4.96, 5.62, 41.59], [-4.96, 5.62, 38.82], [0.04, 9.43, 38.82], [0.04, 9.43, 36.05], [-4.96, 5.62, 36.05], [-4.97, 5.62, 33.29], [0.07, 9.42, 33.13], [-3.06, 11.77, 30.14], [-4.9, 5.62, 29.87], [3.12, 7.25, 47.11], [-1.88, 3.43, 46.97], [-1.88, 3.44, 44.37], [3.11, 7.25, 44.44], [3.12, 7.25, 41.59], [-1.88, 3.44, 41.59], [-1.88, 3.44, 38.82], [3.12, 7.25, 38.82], [3.12, 7.25, 36.05], [-1.88, 3.44, 36.05], [-1.86, 3.37, 33.27], [2.96, 7.17, 33.29], [-0.03, 9.47, 30.34], [-1.9, 3.6, 30.77], [-3.03, 11.6, 47.11], [-8.03, 7.78, 46.97], [-8.03, 7.8, 44.37], [-3.04, 11.6, 44.44], [-3.03, 11.6, 41.59], [-8.03, 7.79, 41.59], [-8.03, 7.79, 38.82], [-3.03, 11.6, 38.82], [-3.03, 11.6, 36.05], [-8.03, 7.79, 36.05], [-8.01, 7.8, 33.26], [-2.95, 11.69, 33.4], [2.97, 7.09, 30.6], [-8.38, 7.68, 30.78]], "relaxed_positions_A": [[-2.31, 10.26, 7.46], [-4.62, 11.57, 6.65], [-4.62, 6.46, 9.07], [-2.31, 8.11, 9.2], [-2.31, 9.79, 11.46], [-4.62, 11.42, 11.46], [-4.62, 13.05, 13.77], [-2.31, 8.16, 13.77], [-2.31, 9.79, 16.08], [-4.62, 11.42, 16.08], [-4.62, 6.53, 18.38], [-2.31, 8.16, 18.38], [-2.31, 9.79, 20.69], [-4.62, 11.42, 20.69], [-4.62, 6.53, 23.0], [-2.31, 8.16, 23.0], [-2.25, 9.65, 25.35], [-4.6, 11.3, 25.22], [-4.74, 6.26, 27.82], [-2.45, 8.12, 27.64], [2.3, 3.73, 7.46], [-0.0, 5.04, 6.65], [-4.62, 12.99, 9.07], [-6.93, 8.11, 9.2], [2.31, 3.26, 11.46], [0.0, 4.9, 11.46], [0.0, 6.53, 13.77], [-6.92, 8.16, 13.77], [2.31, 3.26, 16.08], [0.0, 4.9, 16.08], [0.0, 0.0, 18.38], [-6.92, 8.16, 18.38], [-6.92, 9.79, 20.69], [0.0, 4.9, 20.69], [0.0, 0.0, 23.0], [-6.92, 8.16, 23.0], [2.22, 3.29, 25.27], [0.04, 5.06, 25.47], [-0.09, 0.49, 26.79], [-6.95, 8.17, 27.55], [-2.31, 3.73, 7.46], [-4.62, 5.04, 6.65], [-0.0, 6.46, 9.07], [2.3, 8.11, 9.2], [-2.31, 3.26, 11.46], [-4.62, 4.9, 11.46], [-4.62, 6.53, 13.77], [2.31, 8.16, 13.77], [-2.31, 3.26, 16.08], [-4.62, 4.9, 16.08], [0.0, 6.53, 18.38], [2.31, 8.16, 18.38], [-2.31, 3.26, 20.69], [-4.62, 4.9, 20.69], [0.0, 6.53, 23.0], [2.31, 8.16, 23.0], [-2.27, 3.47, 25.13], [-4.68, 4.91, 25.34], [0.07, 6.76, 27.87], [-2.3, 1.95, 27.49], [-2.27, 6.18, 47.13], [-2.65, 8.88, 46.98], [-2.65, 8.9, 44.39], [-2.28, 6.18, 44.45], [-2.26, 6.18, 41.6], [-2.65, 8.9, 41.6], [-2.65, 8.9, 38.83], [-2.26, 6.18, 38.83], [-2.26, 6.18, 36.06], [-2.65, 8.9, 36.06], [-2.59, 8.97, 33.33], [-2.28, 6.18, 33.28], [-5.06, 8.64, 30.5], [-2.61, 9.25, 30.89], [0.81, 4.0, 47.13], [0.43, 6.71, 46.98], [0.43, 6.72, 44.39], [0.8, 4.0, 44.45], [0.81, 4.0, 41.6], [0.43, 6.72, 41.6], [0.43, 6.72, 38.83], [0.81, 4.0, 38.83], [0.81, 4.0, 36.06], [0.43, 6.72, 36.06], [0.38, 6.66, 33.29], [0.86, 4.07, 33.25], [-2.28, 6.1, 30.59], [0.26, 6.5, 30.06], [-5.34, 8.35, 47.13], [-5.73, 11.06, 46.98], [-5.72, 11.08, 44.39], [-5.35, 8.35, 44.45], [-5.34, 8.35, 41.6], [-5.73, 11.07, 41.6], [-5.73, 11.07, 38.83], [-5.34, 8.35, 38.83], [-5.34, 8.35, 36.06], [-5.73, 11.07, 36.06], [-5.69, 11.06, 33.28], [-5.31, 8.28, 33.16], [0.7, 3.72, 30.29], [-5.65, 11.11, 30.69], [0.04, 9.44, 47.13], [-4.96, 5.62, 46.98], [-4.95, 5.64, 44.39], [0.03, 9.44, 44.45], [0.04, 9.44, 41.6], [-4.96, 5.63, 41.6], [-4.96, 5.63, 38.83], [0.04, 9.44, 38.83], [0.04, 9.44, 36.06], [-4.96, 5.63, 36.06], [-4.94, 5.64, 33.31], [0.08, 9.43, 33.13], [-3.02, 11.79, 30.36], [-4.89, 5.63, 29.9], [3.12, 7.26, 47.13], [-1.88, 3.45, 46.98], [-1.88, 3.46, 44.39], [3.11, 7.26, 44.45], [3.12, 7.27, 41.6], [-1.88, 3.46, 41.6], [-1.88, 3.46, 38.83], [3.12, 7.27, 38.83], [3.12, 7.27, 36.06], [-1.88, 3.46, 36.06], [-1.86, 3.38, 33.29], [2.98, 7.18, 33.31], [-0.01, 9.48, 30.36], [-1.92, 3.61, 30.8], [-3.03, 11.62, 47.13], [-8.03, 7.8, 46.98], [-8.03, 7.81, 44.39], [-3.04, 11.62, 44.45], [-3.03, 11.62, 41.6], [-8.03, 7.81, 41.6], [-8.03, 7.81, 38.83], [-3.03, 11.62, 38.83], [-3.03, 11.62, 36.06], [-8.03, 7.81, 36.06], [-8.01, 7.83, 33.3], [-2.92, 11.72, 33.33], [2.99, 7.13, 30.61], [-8.38, 7.73, 30.83]], "largest_force_eV_per_A": 0.064}, "run_times": ["structure search with the learned potential PET-MAD and D3 (144 atoms): 165 s on 16 vCPUs (AMD EPYC).", "r²SCAN+rVV10 potentials and edges of a bulk crystal in our DFT code, 2 runs (2 atoms): 4 s each on 16 vCPUs (AMD EPYC).", "HSE06 band edges of a bulk crystal in our DFT code, 2 runs (2 atoms): 5 to 9 s each on 16 vCPUs (AMD EPYC).", "r²SCAN+rVV10 relaxation of a slab in our DFT code, 3 runs (60 to 144 atoms): 30 to 499 s each on 16 vCPUs (AMD EPYC).", "r²SCAN+rVV10 single point of a slab in our DFT code, 3 runs (60 to 144 atoms): 40 to 660 s each on 16 vCPUs (AMD EPYC, Intel Xeon)."]}